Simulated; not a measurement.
{"material": "R-3m Bi₄Se₃(0001) on Pmc2₁ AlGaN₂(100) [wurtzite (11-20)]", "family": "metals on semiconductors and insulators", "design": {"substrate": "AlGaN2", "film": "Bi4Se3", "fit": 1}, "method": "One abrupt interface between two stoichiometric slabs in vacuum, at 0 K, with the film strained to the substrate. Indices are on the axes of each space group's standard setting. Each crystal was relaxed beforehand in r²SCAN+rVV10 in VASP. The learned potential PET-MAD ranked its faces and endings, and with D3 chose the arrangement, and but for magnetic metals and some other magnets set the film's thinning and inner displacements and each slab's far face, which DFT holds as they are. r²SCAN+rVV10 in our DFT code (PAW, 480 eV, dipole correction) relaxed up to 6 Å on each side of the interface, and the same atoms of each slab alone, for up to three pairs of endings. The values are those of the pair with the highest work of separation less the cost of its two cuts, which is the potential's less what the bare slabs gain in DFT. Band edges are those of the unstrained bulk crystals in HSE06, plus any spin–orbit shift from r²SCAN in VASP, lined up by the atoms' potentials in each slab's middle, and followed to the interface along any field there.", "check_against_measurements": {"summary": "The barriers were compared with published measurements on 249 pairs, whatever face was measured and with a pair's two barriers related by its measured gap, and were 0.45 eV off for electrons and 0.53 for holes (root mean square), with the largest misses on wide gaps. Their differences between two substrates under one metal beat predicting none, though for electrons only narrowly without the gaps of over 5 eV, but those between two metals on one substrate didn't: they were 0.44 eV off against 0.38, though 70% of those measured at 0.2 eV or more had the right sign. The works were compared with those of 62 pairs, mostly from liquid drops on ceramics or glass and then raised by 28% (the median by which the solid metals' calculated surface energies exceed their liquids' measured surface tensions), and were 0.76 J/m² too high on average, most of all on nitrides, SiC and diamond, and their differences were worse than predicting none (1.04 against 0.54 J/m²). The dipole is unchecked. Where two metals' barriers were calculated to differ by 0.65 eV or more, the measured difference was typically a third of that, so a ranking of metals is the calculation's, and may not hold in real contacts. The 25 electron barriers that were calculated at 0.6 eV or less, with 1.5 eV or more for holes, were 0.5 eV too low on average. About a fifth of the library was added after this comparison: most of its magnets, ordered alloys and semimetals, every crystal of over 24 atoms, and those with Pr, Nd or a noble gas. Eleven electron barriers with those metals, seven of them Cr's, were then 0.77 eV off, or 0.43 without Cr on BN, which was 2.2 eV too low. Three more were stopped unfinished.", "properties": {"electron barrier": {"bar": "missed, with an error in a change of substrate of 0.63 eV, against a bar of 0.40 and 1.31 for predicting no change", "least_change_taken_as_resolved": "0.65 eV"}, "hole barrier": {"bar": "missed, with an error in a change of substrate of 0.80 eV, against a bar of 0.40 and 1.71 for predicting no change", "least_change_taken_as_resolved": "0.8 eV"}}, "failed": {"a barrier's change between two metals on one substrate": "an error of 0.44 eV, against a bar of 0.40 and 0.38 for predicting no change", "work of separation": "an error in a change of 1.04 J/m², against a bar of 0.45 and 0.54 for predicting no change"}}, "known_limit": "Against measurements of liquid metals on crystals with a gap, this method's works of separation did worse than predicting no change. They are those of ideal, clean faces, and can be many times the measured ones, above all on diamond, SiC and nitrides.", "warnings": ["Under this face, AlGaN₂'s ordered cell has planes with unlike shares of Ga and Al, where a random alloy's are alike. So its bare levels and the values belong to this ordering and ending, and needn't be the alloy's.", "AlGaN₂ is a small ordered cell, which stands for a crystal whose mixed atoms are usually disordered. Its gap and band edges may differ from a random one's by a few tenths of an eV.", "Nothing tests how far the two crystals would react in time, or whether this interface could be grown. Other faces, endings or oxygen contents can give very different values."], "caution": "Some of these results are doubtful; see the notes after them.", "substrate": {"formula": "AlGaN2", "space_group": "Pmc2_1", "lattice_lengths_A": [3.141, 5.435, 5.088], "face": "(100)", "cells_in_the_ending": 1, "outer_planes_before_relaxing": "Ga₂N₂, Al₂N₂ at 1.6 Å", "on_the_relaxed_bare_face": "each element's outermost atom lies at a depth of 0.0 Å for N, 0.2 Å for Ga and 1.5 Å for Al", "hse06_gap_eV": 4.39, "r2scan_rvv10_gap_without_spin_orbit_coupling_eV": 3.55, "spin_orbit_coupling_included": true, "bare_ionisation_energy_eV": 6.97, "bare_electron_affinity_eV": 2.58}, "film": {"formula": "Bi4Se3", "space_group": "R-3m", "lattice_lengths_A": [4.275, 4.275, 40.73], "face": "(0001)", "cells_in_the_ending": 1, "outer_planes_before_relaxing": "Bi, Bi at 1.7 Å", "on_the_relaxed_bare_face": "each element's outermost atom lies at a depth of 0.0 Å for Bi and 4.3 Å for Se", "note": "The lattice lengths are the unstrained crystal's, and the bare levels the strained film's.", "bare_work_function_eV": 4.4}, "fit": "7 cells of Bi₄Se₃(0001) on 4 of AlGaN₂(100), with [5-4-10] along [010], in 110.6 Å² and 241 atoms; the film is strained by +3.9% and −3.9% in the plane and +0.5% along its normal", "values": {"electron_barrier_eV": 2.27, "hole_barrier_eV": 2.12, "work_of_separation_J_per_m2": 0.55, "shortest_distance_across_A": 2.65, "interface_dipole_eV": -0.45}, "standard_errors": {"work_of_separation_J_per_m2": 0.01, "electron_barrier_eV": 0.06, "hole_barrier_eV": 0.06, "interface_dipole_eV": 0.08, "shortest_distance_across_A": 0.02}, "definitions": {"electron_barrier_eV": "The substrate's conduction edge less the Fermi level.", "hole_barrier_eV": "The Fermi level less the substrate's valence edge.", "work_of_separation_J_per_m2": "The energy to part the interface into two relaxed slabs, with the film still strained.", "shortest_distance_across_A": "The shortest distance between an atom of the substrate and one of the film.", "interface_dipole_eV": "How far joining raises the film's levels against the substrate's, from where a common vacuum level puts them.", "standard_errors": "Rough allowances for tied endings, a field in a slab, charge in r²SCAN's bands or a semimetal's gap on the k-mesh. They aren't statistical, and leave out the method's own error."}, "search": ["the learned potential PET-MAD, with D3's dispersion, relaxed 64 placings of 4 pairs of endings, and has a work of separation of 0.61 J/m² for this one", "AlGaN₂ ends, before relaxing and in one cell of its face, in Ga₂N₂, Al₂N₂ at 1.6 Å", "Bi₄Se₃ ends, before relaxing and in one cell of its face, in Bi, Bi at 1.7 Å", "AlGaN₂'s indices are on its ordered cell's axes, and its (100) is the (11-20) face of its parent wurtzite"], "other_endings": ["in the same DFT with AlGaN₂ ending in Al₂N₂, Ga₂N₂ at 1.6 Å, which ranks 0.01 J/m² behind: electron barrier 2.39 eV, hole barrier 2.00 eV, dipole −0.29 eV and work of separation 0.54 J/m², with a bare ionisation energy of 6.69 eV for AlGaN₂ and Bi–N nearest across (its joined cell's furthest atom, of Bi, moved 0.57 Å)", "in the same DFT with AlGaN₂ ending in Al₂N₂, Ga₂N₂ at 1.6 Å and Bi₄Se₃ ending in Se, Bi at 1.5 Å, which ranks 0.04 J/m² behind: electron barrier 3.12 eV, hole barrier 1.27 eV, dipole −0.42 eV and work of separation 0.52 J/m², with a bare ionisation energy of 6.69 eV for AlGaN₂, a bare work function of 5.00 eV for Bi₄Se₃ and Se–Al nearest across (its joined cell's furthest atom, of Se, moved 0.38 Å)", "another pair of endings ties with the first, in this ranking or in the potential's alone, so its values could have come first"], "bonding": "shortest distance across 2.65 Å (Bi–N, the film's atom first); contacts within 1.17 times their covalent radii and 0.7 Å of both atoms' shortest: Bi–Ga 5.4 per nm² at 2.90–3.13 Å", "structure": {"cell_A": [[0.0, 10.87, 0.0], [-10.175, -5.435, 0.0], [0.0, 0.0, 44.8]], "symbols": "Al Al N N Ga Ga N N Al Al N N Ga Ga N N Al Al N N Ga Ga N N Al Al N N Ga Ga N N Al Al N N Ga Ga N N Al Al N N Ga Ga N N Al Al N N Ga Ga N N Al Al N N Ga Ga N N Al Al N N Ga Ga N N Al Al N N Ga Ga N N Al Al N N Ga Ga N N Al Al N N Ga Ga N N Al Al N N Ga Ga N N Al Al N N Ga Ga N N Al Al N N Ga Ga N N Al Al N N Ga Ga N N Al Al N N Ga Ga N N Al Al N N Ga Ga N N Al Al N N Ga Ga N N Al Al N N Ga Ga N N Al Al N N Ga Ga N N Al Al N N Ga Ga N N Al Al N N Ga Ga N N Al Al N N Ga Ga N N Se Bi Se Bi Se Bi Bi Se Bi Se Bi Se Bi Bi Se Bi Se Bi Se Bi Bi Se Bi Se Bi Se Bi Bi Se Bi Se Bi Se Bi Bi Se Bi Se Bi Se Bi Bi Se Bi Se Bi Se Bi Bi", "substrate_atoms": 192, "positions_from_the_learned_potential_A": [[-2.64, 3.44, 7.23], [-0.09, 1.99, 7.22], [-4.4, 3.59, 7.01], [-1.85, 1.84, 7.01], [-10.17, -0.9, 8.53], [-2.53, 0.9, 8.53], [-1.95, 4.5, 8.58], [-4.49, 0.94, 8.58], [-2.54, 3.61, 10.17], [-10.17, -3.62, 10.17], [-4.44, 3.59, 10.15], [-1.89, 1.84, 10.15], [-10.17, -0.91, 11.72], [-2.54, 0.91, 11.72], [-1.96, 4.49, 11.72], [-4.5, 0.94, 11.72], [-2.54, 3.62, 13.29], [-0.0, 1.82, 13.29], [-4.43, 3.58, 13.29], [-1.89, 1.85, 13.29], [-0.0, 4.52, 14.86], [-2.55, 0.92, 14.86], [-1.96, 4.49, 14.86], [-4.51, 0.94, 14.86], [-2.54, 3.62, 16.43], [-0.0, 1.82, 16.43], [-4.43, 3.58, 16.43], [-1.89, 1.85, 16.43], [-0.0, 4.52, 18.0], [-2.55, 0.92, 18.0], [-1.96, 4.49, 18.0], [-4.51, 0.94, 18.0], [-2.54, 3.62, 19.56], [-0.0, 1.82, 19.56], [-4.44, 3.58, 19.57], [-1.89, 1.85, 19.57], [-10.17, -0.9, 21.12], [-2.55, 0.91, 21.12], [-1.96, 4.5, 21.13], [-4.51, 0.94, 21.13], [-2.53, 3.6, 22.7], [-10.17, -3.6, 22.72], [-4.42, 3.57, 22.69], [-1.88, 1.86, 22.71], [-0.05, 4.63, 24.15], [-2.66, 0.8, 24.12], [-1.92, 4.47, 24.24], [-4.5, 0.96, 24.22], [-2.64, 8.88, 7.23], [-0.09, 7.43, 7.22], [-4.4, -1.84, 7.01], [-1.85, 7.28, 7.01], [-10.17, 4.53, 8.53], [-2.53, 6.33, 8.53], [-1.95, -0.94, 8.58], [-4.49, 6.37, 8.58], [-2.54, 9.05, 10.17], [-10.17, 1.82, 10.17], [-4.44, -1.84, 10.15], [-1.89, 7.28, 10.15], [-10.17, 4.52, 11.72], [-2.54, 6.35, 11.72], [-1.96, -0.94, 11.72], [-4.5, 6.38, 11.72], [-2.54, 9.05, 13.29], [-0.0, 7.25, 13.29], [-4.43, -1.85, 13.29], [-1.89, 7.29, 13.29], [-0.0, 9.95, 14.86], [-2.55, 6.35, 14.86], [-1.96, -0.94, 14.86], [-4.51, 6.38, 14.86], [-2.54, 9.05, 16.43], [-0.0, 7.25, 16.43], [-4.43, -1.85, 16.43], [-1.89, 7.29, 16.43], [-0.0, 9.95, 18.0], [-2.55, 6.35, 18.0], [-1.96, -0.94, 18.0], [-4.51, 6.38, 18.0], [-2.55, 9.05, 19.57], [-0.0, 7.25, 19.57], [-4.44, -1.85, 19.58], [-1.9, 7.29, 19.57], [-0.01, 9.96, 21.12], [-2.55, 6.35, 21.13], [-1.97, -0.95, 21.14], [-4.51, 6.38, 21.15], [-2.55, 9.05, 22.75], [-0.0, 7.26, 22.74], [-4.44, -1.85, 22.74], [-1.89, 7.29, 22.73], [-0.12, 10.12, 24.08], [-2.58, 6.25, 24.2], [-1.95, -0.91, 24.25], [-4.46, 6.33, 24.26], [-7.73, -1.99, 7.23], [-5.18, 7.43, 7.22], [-9.49, -1.84, 7.01], [-6.94, -3.59, 7.01], [-5.08, -0.9, 8.53], [-7.62, 6.33, 8.53], [-7.04, -0.94, 8.58], [-9.58, -4.5, 8.58], [-7.63, -1.82, 10.17], [-5.09, 7.25, 10.17], [-9.53, -1.84, 10.15], [-6.98, -3.59, 10.15], [-5.08, -0.91, 11.72], [-7.63, 6.35, 11.72], [-7.04, -0.94, 11.72], [-9.59, -4.5, 11.72], [-7.63, -1.82, 13.29], [-5.09, 7.25, 13.29], [-9.52, -1.85, 13.29], [-6.98, -3.58, 13.29], [-5.09, -0.92, 14.86], [-7.63, 6.35, 14.86], [-7.05, -0.94, 14.86], [-9.6, -4.49, 14.86], [-7.63, -1.82, 16.43], [-5.09, 7.25, 16.43], [-9.52, -1.85, 16.43], [-6.98, -3.58, 16.43], [-5.09, -0.92, 18.0], [-7.63, 6.35, 18.0], [-7.05, -0.94, 18.0], [-9.6, -4.49, 18.0], [-7.63, -1.82, 19.57], [-5.09, 7.25, 19.57], [-9.52, -1.85, 19.57], [-6.98, -3.58, 19.57], [-5.09, -0.91, 21.13], [-7.63, 6.35, 21.13], [-7.05, -0.95, 21.14], [-9.59, -4.49, 21.13], [-7.62, -1.82, 22.74], [-5.07, 7.26, 22.74], [-9.51, -1.85, 22.71], [-6.96, -3.59, 22.73], [-5.19, -0.78, 24.16], [-7.72, 6.2, 24.12], [-7.04, -0.93, 24.26], [-9.55, -4.47, 24.22], [-7.73, 3.44, 7.23], [-5.18, 1.99, 7.22], [-9.49, 3.59, 7.01], [-6.94, 1.84, 7.01], [-5.08, 4.53, 8.53], [-7.62, 0.9, 8.53], [-7.04, 4.5, 8.58], [-9.58, 0.94, 8.58], [-7.63, 3.61, 10.17], [-5.09, 1.82, 10.17], [-9.53, 3.59, 10.15], [-6.98, 1.84, 10.15], [-5.08, 4.52, 11.72], [-7.63, 0.91, 11.72], [-7.04, 4.49, 11.72], [-9.59, 0.94, 11.72], [-7.63, 3.62, 13.29], [-5.09, 1.82, 13.29], [-9.52, 3.58, 13.29], [-6.98, 1.85, 13.29], [-5.09, 4.52, 14.86], [-7.63, 0.92, 14.86], [-7.05, 4.49, 14.86], [-9.6, 0.94, 14.86], [-7.63, 3.62, 16.43], [-5.09, 1.82, 16.43], [-9.52, 3.58, 16.43], [-6.98, 1.85, 16.43], [-5.09, 4.52, 18.0], [-7.63, 0.92, 18.0], [-7.05, 4.49, 18.0], [-9.6, 0.94, 18.0], [-7.64, 3.62, 19.56], [-5.09, 1.81, 19.56], [-9.53, 3.58, 19.57], [-6.98, 1.85, 19.57], [-5.09, 4.53, 21.11], [-7.64, 0.9, 21.12], [-7.05, 4.49, 21.14], [-9.6, 0.96, 21.14], [-7.64, 3.6, 22.71], [-5.1, 1.82, 22.71], [-9.53, 3.58, 22.72], [-6.98, 1.85, 22.7], [-5.18, 4.62, 24.07], [-7.72, 0.82, 24.16], [-7.02, 4.46, 24.23], [-9.58, 0.94, 24.25], [-5.67, 5.73, 37.79], [-3.27, 5.0, 36.33], [-0.89, 4.28, 34.42], [-2.87, 2.79, 32.61], [-3.39, 5.16, 31.11], [-0.98, 4.48, 28.27], [-5.82, 6.56, 26.6], [-2.77, 2.62, 37.79], [-0.36, 1.89, 36.33], [-8.16, -4.26, 34.42], [-10.14, 5.12, 32.61], [-0.48, 2.07, 31.13], [-8.2, -3.91, 28.56], [-2.65, 3.05, 26.24], [-7.13, 1.85, 37.79], [-4.72, 1.11, 36.33], [-2.35, 0.4, 34.42], [-4.32, -1.09, 32.61], [-4.85, 1.3, 31.1], [-2.49, 0.88, 28.59], [-7.32, 2.43, 26.53], [-10.04, 4.95, 37.79], [-7.63, 4.22, 36.33], [-5.25, 3.5, 34.42], [-7.23, 2.01, 32.61], [-7.74, 4.39, 31.07], [-5.12, 3.92, 27.87], [-0.07, 0.01, 27.04], [-4.22, -1.26, 37.79], [-1.82, 8.88, 36.33], [-9.62, 2.73, 34.42], [-1.42, 6.67, 32.61], [-1.91, 9.05, 31.09], [-9.58, 2.93, 28.5], [-4.37, -0.76, 26.98], [-8.58, -2.03, 37.79], [-6.18, -2.77, 36.33], [-3.8, 7.39, 34.42], [-5.78, 5.89, 32.61], [-6.28, -2.58, 31.13], [-3.86, 7.66, 28.6], [-8.67, -1.62, 26.63], [-1.31, 6.51, 37.79], [-9.08, 0.34, 36.33], [-6.71, -0.38, 34.42], [-8.69, -1.87, 32.61], [-9.21, 0.5, 31.13], [-6.89, 0.07, 28.39], [-1.5, 7.03, 26.8]], "relaxed_positions_A": [[-2.64, 3.44, 7.23], [-0.09, 1.99, 7.22], [-4.4, 3.59, 7.01], [-1.85, 1.84, 7.01], [-10.17, -0.9, 8.53], [-2.53, 0.9, 8.53], [-1.95, 4.5, 8.58], [-4.49, 0.94, 8.58], [-2.54, 3.61, 10.17], [-10.17, -3.62, 10.17], [-4.44, 3.59, 10.15], [-1.89, 1.84, 10.15], [-10.17, -0.91, 11.72], [-2.54, 0.91, 11.72], [-1.96, 4.49, 11.72], [-4.5, 0.94, 11.72], [-2.54, 3.62, 13.29], [-0.0, 1.82, 13.29], [-4.43, 3.58, 13.29], [-1.89, 1.85, 13.29], [-0.0, 4.52, 14.86], [-2.55, 0.92, 14.86], [-1.96, 4.49, 14.86], [-4.51, 0.94, 14.86], [-2.54, 3.62, 16.43], [-0.0, 1.82, 16.43], [-4.43, 3.58, 16.43], [-1.89, 1.85, 16.43], [-0.0, 4.52, 18.0], [-2.55, 0.92, 18.0], [-1.96, 4.49, 18.0], [-4.51, 0.94, 18.0], [-2.54, 3.62, 19.57], [0.0, 1.82, 19.57], [-4.43, 3.58, 19.57], [-1.89, 1.85, 19.57], [-10.17, -0.9, 21.13], [-2.55, 0.91, 21.13], [-1.96, 4.5, 21.13], [-4.51, 0.94, 21.13], [-2.52, 3.61, 22.71], [-10.16, -3.6, 22.72], [-4.4, 3.57, 22.69], [-1.87, 1.86, 22.71], [-0.03, 4.62, 24.17], [-2.65, 0.82, 24.13], [-1.9, 4.48, 24.24], [-4.49, 0.96, 24.22], [-2.64, 8.88, 7.23], [-0.09, 7.43, 7.22], [-4.4, -1.84, 7.01], [-1.85, 7.28, 7.01], [-10.17, 4.53, 8.53], [-2.53, 6.33, 8.53], [-1.95, -0.94, 8.58], [-4.49, 6.37, 8.58], [-2.54, 9.05, 10.17], [-10.17, 1.82, 10.17], [-4.44, -1.84, 10.15], [-1.89, 7.28, 10.15], [-10.17, 4.52, 11.72], [-2.54, 6.35, 11.72], [-1.96, -0.94, 11.72], [-4.5, 6.38, 11.72], [-2.54, 9.05, 13.29], [-0.0, 7.25, 13.29], [-4.43, -1.85, 13.29], [-1.89, 7.29, 13.29], [-0.0, 9.95, 14.86], [-2.55, 6.35, 14.86], [-1.96, -0.94, 14.86], [-4.51, 6.38, 14.86], [-2.54, 9.05, 16.43], [-0.0, 7.25, 16.43], [-4.43, -1.85, 16.43], [-1.89, 7.29, 16.43], [-0.0, 9.95, 18.0], [-2.55, 6.35, 18.0], [-1.96, -0.94, 18.0], [-4.51, 6.38, 18.0], [-2.55, 9.05, 19.57], [-0.0, 7.25, 19.57], [-4.44, -1.85, 19.58], [-1.89, 7.29, 19.58], [-0.01, 9.96, 21.13], [-2.55, 6.35, 21.15], [-1.97, -0.95, 21.15], [-4.5, 6.39, 21.15], [-2.54, 9.05, 22.76], [0.0, 7.26, 22.75], [-4.43, -1.85, 22.75], [-1.89, 7.29, 22.74], [-0.1, 10.12, 24.1], [-2.57, 6.26, 24.22], [-1.93, -0.9, 24.25], [-4.44, 6.33, 24.26], [-7.73, -1.99, 7.23], [-5.18, 7.43, 7.22], [-9.49, -1.84, 7.01], [-6.94, -3.59, 7.01], [-5.08, -0.9, 8.53], [-7.62, 6.33, 8.53], [-7.04, -0.94, 8.58], [-9.58, -4.5, 8.58], [-7.63, -1.82, 10.17], [-5.09, 7.25, 10.17], [-9.53, -1.84, 10.15], [-6.98, -3.59, 10.15], [-5.08, -0.91, 11.72], [-7.63, 6.35, 11.72], [-7.04, -0.94, 11.72], [-9.59, -4.5, 11.72], [-7.63, -1.82, 13.29], [-5.09, 7.25, 13.29], [-9.52, -1.85, 13.29], [-6.98, -3.58, 13.29], [-5.09, -0.92, 14.86], [-7.63, 6.35, 14.86], [-7.05, -0.94, 14.86], [-9.6, -4.49, 14.86], [-7.63, -1.82, 16.43], [-5.09, 7.25, 16.43], [-9.52, -1.85, 16.43], [-6.98, -3.58, 16.43], [-5.09, -0.92, 18.0], [-7.63, 6.35, 18.0], [-7.05, -0.94, 18.0], [-9.6, -4.49, 18.0], [-7.63, -1.82, 19.57], [-5.08, 7.25, 19.57], [-9.52, -1.85, 19.57], [-6.98, -3.58, 19.57], [-5.09, -0.91, 21.15], [-7.63, 6.35, 21.14], [-7.05, -0.95, 21.14], [-9.59, -4.49, 21.13], [-7.61, -1.82, 22.74], [-5.06, 7.26, 22.76], [-9.5, -1.85, 22.71], [-6.95, -3.58, 22.73], [-5.17, -0.78, 24.19], [-7.7, 6.22, 24.13], [-7.02, -0.91, 24.25], [-9.53, -4.48, 24.22], [-7.73, 3.44, 7.23], [-5.18, 1.99, 7.22], [-9.49, 3.59, 7.01], [-6.94, 1.84, 7.01], [-5.08, 4.53, 8.53], [-7.62, 0.9, 8.53], [-7.04, 4.5, 8.58], [-9.58, 0.94, 8.58], [-7.63, 3.61, 10.17], [-5.09, 1.82, 10.17], [-9.53, 3.59, 10.15], [-6.98, 1.84, 10.15], [-5.08, 4.52, 11.72], [-7.63, 0.91, 11.72], [-7.04, 4.49, 11.72], [-9.59, 0.94, 11.72], [-7.63, 3.62, 13.29], [-5.09, 1.82, 13.29], [-9.52, 3.58, 13.29], [-6.98, 1.85, 13.29], [-5.09, 4.52, 14.86], [-7.63, 0.92, 14.86], [-7.05, 4.49, 14.86], [-9.6, 0.94, 14.86], [-7.63, 3.62, 16.43], [-5.09, 1.82, 16.43], [-9.52, 3.58, 16.43], [-6.98, 1.85, 16.43], [-5.09, 4.52, 18.0], [-7.63, 0.92, 18.0], [-7.05, 4.49, 18.0], [-9.6, 0.94, 18.0], [-7.63, 3.62, 19.57], [-5.09, 1.81, 19.57], [-9.52, 3.59, 19.57], [-6.98, 1.85, 19.57], [-5.09, 4.53, 21.11], [-7.64, 0.91, 21.13], [-7.05, 4.49, 21.13], [-9.6, 0.96, 21.14], [-7.63, 3.6, 22.72], [-5.09, 1.82, 22.71], [-9.52, 3.58, 22.73], [-6.98, 1.86, 22.7], [-5.16, 4.62, 24.07], [-7.71, 0.83, 24.17], [-7.0, 4.48, 24.23], [-9.57, 0.93, 24.25], [-5.67, 5.73, 37.77], [-3.26, 5.0, 36.31], [-0.89, 4.28, 34.4], [-2.87, 2.79, 32.59], [-3.37, 5.15, 31.07], [-1.04, 4.5, 28.32], [-5.88, 6.47, 26.71], [-2.76, 2.63, 37.77], [-0.36, 1.89, 36.31], [-8.16, -4.26, 34.4], [-10.13, 5.12, 32.59], [-0.46, 2.07, 31.08], [-8.26, -3.92, 28.65], [-2.75, 3.06, 26.31], [-7.12, 1.85, 37.77], [-4.72, 1.12, 36.31], [-2.34, 0.4, 34.4], [-4.32, -1.09, 32.59], [-4.83, 1.3, 31.06], [-2.55, 0.87, 28.57], [-7.34, 2.35, 26.6], [-10.03, 4.96, 37.77], [-7.63, 4.22, 36.31], [-5.25, 3.51, 34.4], [-7.23, 2.01, 32.59], [-7.72, 4.39, 31.04], [-5.2, 3.85, 28.03], [-0.08, -0.03, 27.09], [-4.22, -1.25, 37.77], [-1.81, 8.88, 36.31], [-9.61, 2.73, 34.4], [-1.41, 6.67, 32.59], [-1.9, 9.05, 31.05], [-9.63, 2.9, 28.56], [-4.4, -0.88, 26.99], [-8.58, -2.03, 37.77], [-6.17, -2.76, 36.31], [-3.8, 7.39, 34.4], [-5.77, 5.9, 32.59], [-6.26, -2.58, 31.09], [-3.89, 7.6, 28.67], [-8.74, -1.68, 26.68], [-1.31, 6.51, 37.77], [-9.08, 0.34, 36.31], [-6.7, -0.38, 34.4], [-8.68, -1.87, 32.59], [-9.19, 0.5, 31.08], [-6.9, -0.03, 28.42], [-1.54, 7.03, 26.82]], "largest_force_eV_per_A": 0.053}, "notes_on_the_results": {"warnings": ["Bi₄Se₃ has few states at its Fermi level, which its faces, strain or doping can therefore move, and it's calculated without spin–orbit coupling."]}, "run_times": ["structure search with the learned potential PET-MAD and D3 (241 atoms): 1,184 s on 16 vCPUs (AMD EPYC).", "r²SCAN+rVV10 potentials and edges of a bulk crystal in our DFT code (8 atoms): 5 s on 16 vCPUs (AMD EPYC).", "HSE06 band edges of a bulk crystal in our DFT code (8 atoms): 7 s on 16 vCPUs (AMD EPYC).", "r²SCAN+rVV10 relaxation of a slab in our DFT code, 7 runs (49 to 241 atoms): 26 to 776 s each on 16 vCPUs (AMD EPYC, Intel Xeon).", "r²SCAN+rVV10 single point of a slab in our DFT code, 5 runs (192 to 241 atoms): 153 to 872 s each on 60 vCPUs (AMD EPYC, Intel Xeon).", "r²SCAN+rVV10 single point of a slab in our DFT code, 2 runs (49 atoms): 126 to 139 s each on 16 vCPUs (AMD EPYC, Intel Xeon)."]}